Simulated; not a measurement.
{"series": "The size of Zr on a site of Ga in crystals with a gap, at the charge 0", "what_changes": "the host", "about": "These values are gathered from the members' own records, and the series may have further members that aren't given here. A pair of members is compared in the methods that have both. The methods disagree on it if two put it in opposite orders, each by more than any stated margin, and it's otherwise too close to tell if one is within that margin. Signs are counted likewise. A percentage is null where the mean size is within the margin. Agreement between methods doesn't show that they're right.", "quantities": [{"quantity": "the relaxation volume, in Å³", "methods_and_checks": ["Plane-wave PAW DFT, from supercells' stresses, with each method on its own lattice. Against measurements, and as a share of their mean size, HSE06 missed the volumes of 12 dopants in Si, Ge, GaAs and diamond by 20% on average, the pressure shifts of 16 levels in Si, Ge, GaAs and InP by 19%, and the traceless dipoles of 6 defects in Si and diamond by 26%, with every clear sign right. Most of those levels' shifts are largely the band's own. No other host was checked, and so no oxide or nitride."], "members": [{"member": "zinc-blende GaAs", "HSE06": 13.8, "DD-r²SCAN": 14.2, "r²SCAN": 14.1}, {"member": "zinc-blende GaP", "HSE06": 12.8, "DD-r²SCAN": 13.2, "r²SCAN": 13.1}], "agreement": {"margin": 0.7, "all methods": {"on_each_member's_sign": {"agree": 2, "disagree": 0}, "on_each_pair's_order": {"agree": 1, "disagree": 0}}, "DD-r²SCAN against HSE06": {"on_each_member's_sign": {"agree": 2, "disagree": 0}, "on_each_pair's_order": {"agree": 1, "disagree": 0}, "mean_difference": 0.4, "mean_absolute_difference_as_percent_of_the_mean_size": 3.0, "mean_absolute_difference_in_changes_between_members_as_percent_of_their_mean_size": 0.0}, "r²SCAN against HSE06": {"on_each_member's_sign": {"agree": 2, "disagree": 0}, "on_each_pair's_order": {"agree": 1, "disagree": 0}, "mean_difference": 0.3, "mean_absolute_difference_as_percent_of_the_mean_size": 2.3, "mean_absolute_difference_in_changes_between_members_as_percent_of_their_mean_size": 0.0}}}]}